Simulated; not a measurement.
{"formula": "SrGeF4", "space_group": "P4/nmm", "property": "orbital make-up of the electronic states", "method": {"name": "r²SCAN+rVV10, with Löwdin's projections of the states", "program": "our DFT code", "known_error": "In our tests on 61 crystals, our DFT code and VASP agreed within 0.05 eV on a centre and 1 point on a share nine times in ten, but another choice of orbitals often changes a share by 10 to 60% of itself, and typically moves a centre by 0.1 eV, or by 0.3 for an early metal's d and 0.7 for a metal's p."}, "notes": ["Our DFT code projects the states on free atoms' orbitals, made orthogonal by Löwdin's method, and our own script averages over energy, so counts and shares are approximate.", "A shell's centre is the mean energy of the middle 80% of its filled states, over all its element's atoms, and its marks are the means around their 10% and 90% points. Its count includes its share of the bonds, so a formally empty shell has one too.", "What a shell has below the lowest energy that is counted, as in the 2s bands of N, O and F, is left out, so its count can be short.", "Energies are from the valence-band top, and states are counted down to −12 eV, or −17 for Ge 4s. A shell may have gaps between its marks, so its centre is a mean and needn't be a level. Weight in a distant band can pull a mark far out, and the centre too.", "The shares of the highest filled and the lowest empty state are means over any states that are degenerate with them. Those within 0.3 eV can differ, since a flatter band nearby can outweigh that state.", "The rest of the states lies in shells that aren't named, such as most elements' outer s, or in no orbital, as between the atoms. Most metals' empty p shells aren't projected on, so their neighbours' counts and shares take in part of that weight.", "The empty d shell of Sr is projected on for the shares, and not for the counts.", "The d shell of Sr is wide enough to take in part of the neighbours' states, so its weight in the filled states can be too high.", "The remaining notes are on the crystal's structure and ground state.", "The gap of a halide in r²SCAN+rVV10 is typically 25 to 35% too narrow, by our tests."], "values": {"filled_shells": {"Ge 4s": {"electrons_per_atom": 1.7, "centre_eV": -3.82, "lower_mark_eV": -8.3, "upper_mark_eV": -0.1}, "Ge 4p": {"electrons_per_atom": 1.0, "centre_eV": -3.5, "lower_mark_eV": -6.1, "upper_mark_eV": -0.2}, "F 2p": {"electrons_per_atom": 5.7, "centre_eV": -3.56, "lower_mark_eV": -5.6, "upper_mark_eV": -2.3}}, "shares_within_0.3_eV_of_the_valence_band_top_percent": {"Ge 4s": 43, "F 2p": 36, "Ge 4p": 19, "Sr 4d": 1, "the rest": 1}, "shares_within_0.3_eV_of_the_conduction_band_bottom_percent": {"Ge 4p": 75, "F 2p": 9, "Sr 4d": 4, "Ge 4s": 1, "the rest": 11}, "shares_of_the_highest_filled_state_percent": {"Ge 4s": 42, "F 2p": 31, "Ge 4p": 26, "the rest": 1}, "shares_of_the_lowest_empty_state_percent": {"Ge 4p": 75, "F 2p": 9, "Sr 4d": 5, "the rest": 12}}, "structure": {"origin_choice": 2, "cell": {"a": 4.139, "c": 9.845}, "sites": [["Sr", "2c", 0.25, 0.25, 0.1365], ["Ge", "2c", 0.25, 0.25, 0.6253], ["F", "2a", 0.75, 0.25, 0], ["F", "2c", 0.25, 0.25, 0.8145], ["F", "4f", 0.75, 0.25, 0.3205]], "relaxed_in": "r²SCAN+rVV10", "starting_structure": "a guess, made by putting other elements into a known structure and scaling its cell"}, "ground_state": {"method": "r²SCAN+rVV10", "program": "our DFT code", "energy_above_hull_meV_per_atom": 86, "magnetic_order": "none"}, "run_times": {"this_property": ["Our DFT code, r²SCAN+rVV10 single point with density of states, 2 runs (12 atoms, 108 k-points, 1,176-point k-mesh for the density of states): 13 to 18 s each on 16 vCPUs (AMD EPYC).", "Of these, the runs added for the analysis of the shells (methods run: r²SCAN+rVV10) used 4.8 vCPU-minutes.", "Of these, the runs added for the analysis of the band edges (methods run: r²SCAN+rVV10) used 3.5 vCPU-minutes.", "A calculation may also rest on runs that weren't added for it."]}}